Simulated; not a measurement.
{"formula": "LaSb2", "space_group": "P2_1/c", "property": "Bader charges", "method": {"name": "r²SCAN+rVV10, with Bader's analysis of the density", "program": "our DFT code", "known_error": "In our tests on over 100 crystals, our DFT code's and VASP's mean charges of an element differed by 0.01 e in the median, and by about 0.3 e at most, in perchlorates, where our DFT code's match a calculation with all the electrons."}, "notes": ["Sites are numbered by element in the order of the structure's list, and are given only where an element's atoms differ by 0.05 e or more.", "A Bader charge is not an oxidation state: in a salt it's usually smaller, and in an alloy it also counts how the atoms share the space.", "Our own script averages the atoms' charges, and gives any maximum of the density on a bond between two like atoms of a non-metal or metalloid to those atoms.", "Electrons between the atoms, as in an electride, count as an atom's unless the density has a maximum there.", "The values leave out spin–orbit coupling."], "caution": "The crystal's structure or ground state is in some doubt; see the notes after the results.", "values": {"mean_charges_e": {"La": 1.53, "Sb": -0.76}, "charges_of_unlike_sites_e": {"Sb1": -0.55, "Sb2": -0.97}, "mean_basin_volumes_Å3": {"La": 23.7, "Sb": 34.4}}, "structure": {"cell": {"a": 4.485, "b": 7.514, "c": 11.512, "beta": 107.67}, "sites": [["La", "4e", 0.0939, 0.1897, 0.3617], ["Sb", "4e", 0.2478, 0.6244, 0.4471], ["Sb", "4e", 0.4575, 0.1332, 0.6773]], "relaxed_in": "r²SCAN+rVV10", "starting_structure": "a guess, made by putting other elements into another crystal's structure, and relaxing or resizing it with learned potentials"}, "ground_state": {"method": "r²SCAN+rVV10", "program": "our DFT code", "energy_above_hull_meV_per_atom": 0, "magnetic_order": "none"}, "repeats": [{"of": "Bader's analysis", "report": ["The program critic2 divided VASP's r²SCAN+rVV10 density of our DFT code's structure among the atoms by Bader's method.", "Bader charges, in e, as each element's mean: La +1.51 and Sb −0.76.", "Where an element's atoms differ, their charges by site are: Sb1 −0.55 and Sb2 −0.96."]}], "notes_on_the_results": {"notes": ["The remaining notes are on the crystal's structure and ground state.", "The ground state's bands, in r²SCAN+rVV10, touch or overlap only slightly, and that functional can close a real gap."]}, "run_times": {"this_property": ["Our DFT code, r²SCAN+rVV10 single point with Bader charges (12 atoms, 112 k-points): 14 s on 16 vCPUs (AMD EPYC)."]}}